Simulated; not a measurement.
{"formula": "HfPoS", "space_group": "P3m1", "property": "plasma frequency and Fermi velocity", "method": {"name": "r²SCAN+rVV10", "program": "The DFT code and BoltzTraP2 26.3.1", "known_error": "In our tests on 28 metals, its plasma frequencies missed the measured ones by 13% in the median and were mostly too high, most of all in the magnets Fe and FeSn, at 1.7 and 2.6 times the measured."}, "notes": ["BoltzTraP2 interpolated the bands from 776 irreducible k-points. The sums over the Fermi surface are at 300 K, without spin–orbit coupling. The plasma frequency is Drude's, unscreened. All electrons are taken to have one mean free path λ, which isn't calculated. Correlations that make electrons heavier are left out.", "The remaining notes are on the crystal's structure and ground state.", "Nearly all the compounds of Po from which the hull is built are copies of like elements' compounds, so a missing competing phase is likelier than usual."], "structure": {"cell": {"a": 3.821, "c": 6.501}, "sites": [["Hf", "1a", 0, 0, 0], ["Po", "1b", "1/3", "2/3", 0.3068], ["S", "1c", "2/3", "1/3", 0.8057]], "relaxed_in": "r²SCAN+rVV10", "starting_structure": "a guess, made by putting other elements into another crystal's structure, with its cell estimated from like compounds, by learned potentials and a fit to DFT's volumes"}, "values": {"plasma_frequency_eV": 1.95, "rms_fermi_velocity_1e5_m_per_s": 3.65, "resistivity_times_mean_free_path_1e-16_ohm_m2": 58.0, "lowest_plasma_frequency_eV": 0.45, "highest_plasma_frequency_eV": 2.37, "resistivity_times_mean_free_path_along_best_axis_1e-16_ohm_m2": 40.3, "resistivity_times_mean_free_path_along_worst_axis_1e-16_ohm_m2": 478}, "ground_state": {"method": "r²SCAN+rVV10", "program": "dft", "energy_above_hull_meV_per_atom": 21, "magnetic_order": "none"}, "notes_on_the_results": {"notes": ["The plasma frequency is 2.37 eV in the ab plane and 0.45 along c, with a root mean square of 1.95. On their own k-mesh, these sums have 0.30 states per eV and atom at the Fermi level.", "The resistivity times λ is 40.3 × 10⁻¹⁶ Ω m² in the ab plane and 478 along c, with a harmonic mean of 58.0.", "The remaining notes are on the crystal's structure and ground state.", "Spin–orbit coupling takes the ground state's density of states at the Fermi level from 0.27 to 0.33 per eV per atom."]}, "run_times": {"this_property": ["r²SCAN+rVV10 single point with band energies, 4 runs (3 atoms, 600 k-points): from 23 s (bands at 107 k-points) to 43 s (bands at 320 k-points) on 4 vCPUs (Intel Xeon), summing to 2.3 min.", "r²SCAN+rVV10 single point with band energies (3 atoms, 600 k-points, bands at 776 k-points): 18 s on 16 vCPUs (Intel Xeon).", "BoltzTraP2, band interpolation and Boltzmann transport, 3 runs (3 atoms, 3 bands): from 4 s (107 irreducible k-points) to 8 s (776 irreducible k-points) on 4 vCPUs (AMD EPYC), summing to 16 s.", "Together these used 15 vCPU-minutes."]}}